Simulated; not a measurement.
{"property": "segregation of a dopant, solute or vacancy to a planar fault", "host": "ZnTe", "host_structure": "zinc-blende", "fault": "intrinsic stacking fault on (1 1 1)", "guest": "Mg on a site of Zn, neutral", "series": ["Guests on sites of Zn at the intrinsic stacking fault on (1 1 1) in zinc-blende ZnTe"], "definition": "A segregation energy is that of the cell with the guest at a site, less that with it at the reference, 13.7 Å from the fault's middle. A negative one means that the fault binds the guest. The record is for this charge alone, which needn't be the stable one.", "method": "r²SCAN, with plane waves and PAW, in a fixed periodic cell of 192 sites, in which the faults lie 28 Å apart and the guest 15.0 Å from its images. The learned potential PET-MAD, which knows no charge, relaxed 20 starts, with the guest or its neighbours pushed off each site. r²SCAN relaxed every atom, from each ideal site, shaken and without symmetry. The plane waves faded out smoothly about a cutoff of 360 eV, with Gaussian smearing of 0.01 eV, and energies are taken to zero width. The k-mesh was 2×2×1, shifted off Γ. The DFT code's search for lower electronic states ran on each final structure, and included magnetic ones. HSE06 and PBEsol repeated the main sites as single points on r²SCAN's structures, at 300 and 300 eV. The structures were scaled by 0.992 for PBEsol, which brings the pure host to that functional's own volume. There is no spin–orbit coupling, and no vibration or temperature. Neighbours are listed out to 3.23 Å, or to 1.22 times the nearest one's distance if that is more.", "known_errors": "No segregation energy has been checked against a measurement. Wider or longer cells moved ten guests' energies by 0.003 eV (3%) on average, and at most by 0.019. A search with about three times the starts, and harder shakes, changed one of 32 cases drawn at random by over 0.01 eV: an interstitial H, by 0.08. None of those guests had a lone pair.", "segregation_energy_on_the_site_nearest_the_fault's_middle_eV": {"r2SCAN": -0.027, "HSE06": -0.023, "PBEsol": -0.029}, "agreement": "The methods agree on the sign. They span 0.006, or 23% of their mean size.", "sites": [{"height_ang": 0.45, "segregation_energy_eV": {"r2SCAN": -0.027, "HSE06": -0.023, "PBEsol": -0.029}, "r2SCAN": {"without_the_guest": {"stacking": "hexagonal", "neighbours_ang": "4 Te at 2.652", "bader_charge_e": 0.61}, "neighbours_ang": "3 Te at 2.761, 1 Te at 2.767", "move_off_the_site_ang": 0.01, "bader_charge_e": 1.6, "gap_on_a_mesh_that_misses_the_band_edges_eV": 2.47}}, {"height_ang": -3.1, "segregation_energy_eV": {"r2SCAN": -0.014, "HSE06": -0.012, "PBEsol": -0.015}, "r2SCAN": {"without_the_guest": {"stacking": "hexagonal", "neighbours_ang": "3 Te at 2.649, 1 Te at 2.656", "bader_charge_e": 0.61}, "neighbours_ang": "4 Te at 2.759", "move_off_the_site_ang": 0.0, "bader_charge_e": 1.6, "gap_on_a_mesh_that_misses_the_band_edges_eV": 2.47}}, {"height_ang": 3.99, "segregation_energy_eV": {"r2SCAN": -0.013}, "r2SCAN": {"without_the_guest": {"stacking": "cubic", "neighbours_ang": "4 Te at 2.648", "bader_charge_e": 0.61}, "neighbours_ang": "4 Te at 2.760", "move_off_the_site_ang": 0.01, "bader_charge_e": 1.6, "gap_on_a_mesh_that_misses_the_band_edges_eV": 2.47}}, {"height_ang": 11.05, "segregation_energy_eV": {"r2SCAN": 0.0}, "r2SCAN": {"without_the_guest": {"stacking": "cubic", "neighbours_ang": "4 Te at 2.648", "bader_charge_e": 0.61}, "neighbours_ang": "4 Te at 2.757", "move_off_the_site_ang": 0.0, "bader_charge_e": 1.6, "gap_on_a_mesh_that_misses_the_band_edges_eV": 2.46}}, {"height_ang": -13.7, "role": "the reference", "stands_at_eV": 0.0, "r2SCAN": {"without_the_guest": {"stacking": "cubic", "neighbours_ang": "4 Te at 2.648", "bader_charge_e": 0.61}, "neighbours_ang": "4 Te at 2.756", "move_off_the_site_ang": 0.0, "bader_charge_e": 1.6, "gap_on_a_mesh_that_misses_the_band_edges_eV": 2.46}}], "change_in_the_fault's_energy_for_each_percent_of_those_sites_mJ_per_m2": {"about": "It's an estimate for dilute guests spread at random, with no segregation. One part sums the energies on the 3 atomic planes of Zn nearest the fault, and is uncertain by about 0.1, from the reference alone. The other is from the clean fault's energies in the DFT code under biaxial strains of ±2%, as each per cent changes the lattice by +0.058%, taken as alike along all axes.", "r2SCAN": -0.3, "its_parts": {"from_the_sites": -0.5, "from_the_lattice": 0.2}}, "relaxation_volume_at_the_reference_from_the_cell's_pressure_r2SCAN_ang3": 10.0, "clean_fault_r2SCAN": {"energy_mJ_per_m2": 22.3, "expansion_along_the_normal_ang": 0.034, "volume_for_each_site_ang3": 28.61}, "perfect_crystal_r2SCAN": {"space_group": "F-43m (216)", "unstrained_cell_to_which_the_indices_refer": {"a_ang": 6.114, "b_ang": 6.114, "c_ang": 6.114, "alpha": 90.0, "beta": 90.0, "gamma": 90.0}, "bulk_modulus_at_fixed_shape_and_sites_GPa": 50, "unstrained_gap_eV": 1.8}, "structures_r2SCAN": {"about": "The atoms are those nearest the guest, in Å from it, with z along the fault's normal.", "cell_ang": [[12.97, -7.488, 0.0], [0.0, 14.977, 0.0], [0.0, 0.0, 28.275]], "at_a_height_of_0.45_ang": ["Mg 0.000 0.000 0.000", "Te -2.254 -1.302 -0.922", "Te 0.000 2.603 -0.922", "Te 2.254 -1.301 -0.922", "Te 0.000 0.000 2.767", "Zn 2.176 3.776 0.009", "Zn 4.358 -0.004 0.009", "Zn -2.183 -3.773 0.009", "Zn 2.182 -3.772 0.009", "Zn -4.358 -0.004 0.009", "Zn -2.176 3.776 0.009", "Zn 0.000 2.518 -3.569", "Zn 2.180 -1.259 -3.569", "Zn -2.180 -1.259 -3.569", "Zn -2.177 -1.257 3.579", "Zn 2.178 -1.257 3.580", "Zn 0.000 2.515 3.580", "Te 0.000 0.000 -4.419"], "at_the_reference": ["Mg 0.000 0.000 0.000", "Te 2.249 1.299 -0.923", "Te 0.000 -2.597 -0.923", "Te -2.249 1.298 -0.924", "Te 0.000 0.000 2.757", "Zn 2.180 3.772 -0.002", "Zn 4.356 0.003 -0.002", "Zn -2.176 -3.773 -0.003", "Zn 2.176 -3.774 -0.002", "Zn -4.356 0.003 -0.003", "Zn -2.180 3.771 -0.002", "Zn 2.178 -1.257 3.561", "Zn -2.179 -1.258 3.561", "Zn 0.000 2.516 3.561", "Zn 2.180 1.259 -3.563", "Zn 0.000 -2.518 -3.563", "Zn -2.181 1.259 -3.564"]}, "run_times": ["r²SCAN relaxation of the perfect crystal, in the DFT code (2 atoms): 9 s on 8 vCPUs (AMD EPYC).", "r²SCAN relaxation of a fault, with single points of it and of the perfect crystal, in the DFT code (16 atoms): 59 s on 16 vCPUs (AMD EPYC).", "a search of a guest's sites and forms on the learned potential PET-MAD (192 atoms): 77 s on 16 vCPUs (AMD EPYC).", "r²SCAN runs of the wide cell without a guest, in the DFT code, 2 runs (192 atoms): 62 to 347 s each on 16 vCPUs (AMD EPYC 9755, Intel Xeon).", "r²SCAN relaxation and single point of a guest at one site, in the DFT code, 5 runs (192 atoms): 572 to 1,328 s each on 16 vCPUs (AMD EPYC, Intel Xeon).", "HSE06 single points on r²SCAN's structures, in the DFT code (192 atoms): 1,812 s on 32 vCPUs (AMD EPYC).", "PBEsol search for the perfect crystal's volume, in the DFT code (2 atoms): 5 s on 8 vCPUs (AMD EPYC).", "PBEsol single points on r²SCAN's structures, in the DFT code, 3 runs (192 atoms): 212 to 314 s each on 16 vCPUs (AMD EPYC 9755, Intel Xeon)."]}